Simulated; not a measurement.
{"material": "P2₁/c Pd₇Se₂(100) on P6₃/mmc Li₃P(0001)", "family": "metals on semiconductors and insulators", "design": {"substrate": "Li3P", "film": "Pd7Se2", "fit": 1}, "method": "One abrupt interface between two stoichiometric slabs in vacuum, at 0 K, with the film strained to the substrate. Indices are on the axes of each space group's standard setting. Each crystal was relaxed beforehand in r²SCAN+rVV10 in VASP. The learned potential PET-MAD ranked its faces and endings, and with D3 chose the arrangement, and but for magnetic metals and some other magnets set the film's thinning and inner displacements and each slab's far face, which DFT holds as they are. r²SCAN+rVV10 in our DFT code (PAW, 480 eV, dipole correction) relaxed up to 6 Å on each side of the interface, and the same atoms of each slab alone, for up to three pairs of endings. The values are those of the pair with the highest work of separation less the cost of its two cuts, which is the potential's less what the bare slabs gain in DFT. Band edges are those of the unstrained bulk crystals in HSE06, plus any spin–orbit shift from r²SCAN in VASP, lined up by the atoms' potentials in each slab's middle, and followed to the interface along any field there.", "check_against_measurements": {"summary": "The barriers were compared with published measurements on 249 pairs, whatever face was measured and with a pair's two barriers related by its measured gap, and were 0.45 eV off for electrons and 0.53 for holes (root mean square), with the largest misses on wide gaps. Their differences between two substrates under one metal beat predicting none, though for electrons only narrowly without the gaps of over 5 eV, but those between two metals on one substrate didn't: they were 0.44 eV off against 0.38, though 70% of those measured at 0.2 eV or more had the right sign. The works were compared with those of 62 pairs, mostly from liquid drops on ceramics or glass and then raised by 28% (the median by which the solid metals' calculated surface energies exceed their liquids' measured surface tensions), and were 0.76 J/m² too high on average, most of all on nitrides, SiC and diamond, and their differences were worse than predicting none (1.04 against 0.54 J/m²). The dipole is unchecked. Where two metals' barriers were calculated to differ by 0.65 eV or more, the measured difference was typically a third of that, so a ranking of metals is the calculation's, and may not hold in real contacts. The 25 electron barriers that were calculated at 0.6 eV or less, with 1.5 eV or more for holes, were 0.5 eV too low on average. About a fifth of the library was added after this comparison: most of its magnets, ordered alloys and semimetals, every crystal of over 24 atoms, and those with Pr, Nd or a noble gas. Eleven electron barriers with those metals, seven of them Cr's, were then 0.77 eV off, or 0.43 without Cr on BN, which was 2.2 eV too low. Three more were stopped unfinished.", "properties": {"electron barrier": {"bar": "missed, with an error in a change of substrate of 0.63 eV, against a bar of 0.40 and 1.31 for predicting no change", "least_change_taken_as_resolved": "0.65 eV"}, "hole barrier": {"bar": "missed, with an error in a change of substrate of 0.80 eV, against a bar of 0.40 and 1.71 for predicting no change", "least_change_taken_as_resolved": "0.8 eV"}}, "failed": {"a barrier's change between two metals on one substrate": "an error of 0.44 eV, against a bar of 0.40 and 0.38 for predicting no change", "work of separation": "an error in a change of 1.04 J/m², against a bar of 0.45 and 0.54 for predicting no change"}}, "known_limit": "Against measurements of liquid metals on crystals with a gap, this method's works of separation did worse than predicting no change. They are those of ideal, clean faces, and can be many times the measured ones, above all on diamond, SiC and nitrides.", "warnings": ["Nothing tests how far the two crystals would react in time, or whether this interface could be grown. Other faces, endings or oxygen contents can give very different values."], "caution": "Some of these results are doubtful; see the notes after them.", "substrate": {"formula": "Li3P", "space_group": "P6_3/mmc", "lattice_lengths_A": [4.221, 4.221, 7.534], "face": "(0001)", "cells_in_the_ending": 1, "outer_planes_before_relaxing": "Li, LiP at 1.3 Å, Li at 2.5 Å", "on_the_relaxed_bare_face": "each element's outermost atom lies at a depth of 0.0 Å for Li and 1.1 Å for P", "hse06_gap_eV": 1.28, "r2scan_rvv10_gap_without_spin_orbit_coupling_eV": 1.05, "spin_orbit_coupling_included": false, "bare_ionisation_energy_eV": 3.4, "bare_electron_affinity_eV": 2.11}, "film": {"formula": "Pd7Se2", "space_group": "P2_1/c", "lattice_lengths_A": [5.568, 5.364, 9.458], "face": "(100)", "cells_in_the_ending": 1, "outer_planes_before_relaxing": "Pd₂, Pd₂ at 0.3 Å, Pd₂Se₂ at 1.4 Å, Pd₂ at 2.5 Å", "on_the_relaxed_bare_face": "each element's outermost atom lies at a depth of 0.0 Å for Se and 0.5 Å for Pd", "note": "The lattice lengths are the unstrained crystal's, and the bare levels the strained film's.", "bare_work_function_eV": 5.15}, "fit": "2 cells of Pd₇Se₂(100) on 7 of Li₃P(0001), with [011] along [5-4-10], in 108.0 Å² and 276 atoms; the film is strained by +4.1% and +2.3% in the plane and −4.6% along its normal", "values": {"electron_barrier_eV": 0.68, "hole_barrier_eV": 0.61, "work_of_separation_J_per_m2": 1.57, "shortest_distance_across_A": 2.27, "interface_dipole_eV": 2.36}, "standard_errors": {}, "definitions": {"electron_barrier_eV": "The substrate's conduction edge less the Fermi level.", "hole_barrier_eV": "The Fermi level less the substrate's valence edge.", "work_of_separation_J_per_m2": "The energy to part the interface into two relaxed slabs, with the film still strained.", "shortest_distance_across_A": "The shortest distance between an atom of the substrate and one of the film.", "interface_dipole_eV": "How far joining raises the film's levels against the substrate's, from where a common vacuum level puts them."}, "search": ["the learned potential PET-MAD, with D3's dispersion, relaxed 96 placings of 3 pairs of endings, and has a work of separation of 1.94 J/m² for this one", "Li₃P ends, before relaxing and in one cell of its face, in Li, LiP at 1.3 Å, Li at 2.5 Å", "Pd₇Se₂ ends, before relaxing and in one cell of its face, in Pd₂, Pd₂ at 0.3 Å, Pd₂Se₂ at 1.4 Å, Pd₂ at 2.5 Å"], "other_endings": ["in the same DFT with Pd₇Se₂ ending in Pd₂, Pd₂Se₂ at 1.0 Å, Pd₂ at 2.2 Å, Pd₂ at 2.6 Å, which ranks 0.14 J/m² behind: electron barrier 0.92 eV, hole barrier 0.36 eV, dipole +1.78 eV and work of separation 1.62 J/m², with a bare work function of 4.82 eV for Pd₇Se₂ and Pd–P nearest across (its joined cell's furthest atom, of Li, moved 2.47 Å; less sure, for a rearranged joined cell)", "in the same DFT with Pd₇Se₂ ending in Pd₂Se₂, Pd₂ at 1.2 Å, Pd₂ at 1.6 Å, Pd₂ at 2.0 Å, which ranks 0.25 J/m² behind: electron barrier 0.89 eV, hole barrier 0.39 eV, dipole +2.00 eV and work of separation 1.33 J/m², with a bare work function of 5.00 eV for Pd₇Se₂ and Pd–P nearest across (its joined cell's furthest atom, of Li, moved 1.79 Å; less sure, for a rearranged joined cell and the start of a reaction or of mixing)"], "bonding": "shortest distance across 2.27 Å (Pd–P, the film's atom first); contacts within 1.17 times their covalent radii and 0.7 Å of both atoms' shortest: Pd–P 6.5 per nm² at 2.27–2.50 Å, Pd–Li 38.9 per nm² at 2.47–3.10 Å, Se–Li 3.7 per nm² at 2.54–2.90 Å", "structure": {"cell_A": [[-2.111, 10.967, 0.0], [-8.442, -7.311, 0.0], [0.0, 0.0, 50.4]], "symbols": "Li Li P Li Li Li P Li Li Li P Li Li Li P Li Li Li P Li Li Li P Li Li Li P Li Li Li P Li Li Li P Li Li Li P Li Li Li P Li Li Li P Li Li Li P Li Li Li P Li Li Li P Li Li Li P Li Li Li P Li Li Li P Li Li Li P Li Li Li P Li Li Li P Li Li Li P Li Li Li P Li Li Li P Li Li Li P Li Li Li P Li Li Li P Li Li Li P Li Li Li P Li Li Li P Li Li Li P Li Li Li P Li Li Li P Li Li Li P Li Li Li P Li Li Li P Li Li Li P Li Li Li P Li Li Li P Li Li Li P Li Li Li P Li Li Li P Li Pd Pd Se Se Pd Pd Pd Pd Pd Pd Se Se Pd Pd Pd Pd Pd Pd Pd Pd Se Se Pd Pd Pd Pd Pd Pd Se Se Pd Pd Pd Pd Pd Pd Pd Pd Se Se Pd Pd Pd Pd Pd Pd Se Se Pd Pd Pd Pd Pd Pd Pd Pd Se Se Pd Pd Pd Pd Pd Pd Se Se Pd Pd Pd Pd Pd Pd Pd Pd Se Se Pd Pd Pd Pd Pd Pd Se Se Pd Pd Pd Pd Pd Pd Pd Pd Se Se Pd Pd Pd Pd Pd Pd Se Se Pd Pd Pd Pd Pd Pd", "substrate_atoms": 168, "positions_from_the_learned_potential_A": [[-4.22, -2.44, 6.78], [-6.33, -3.66, 8.03], [-6.33, -1.22, 7.91], [-4.22, -2.44, 9.2], [-6.33, -1.22, 10.44], [-6.33, -3.66, 11.68], [-4.22, -2.44, 11.68], [-6.33, -1.22, 12.93], [-4.22, -2.44, 14.19], [-6.33, -3.66, 15.44], [-6.33, -1.22, 15.44], [-4.22, -2.44, 16.69], [-6.33, -1.22, 17.96], [-6.33, -3.66, 19.21], [-4.22, -2.44, 19.21], [-6.33, -1.22, 20.46], [-4.22, -2.44, 21.73], [-6.34, -3.66, 22.97], [-6.35, -1.22, 22.96], [-4.22, -2.42, 24.08], [-6.29, -1.2, 25.44], [-6.24, -3.67, 26.88], [-4.21, -2.42, 26.42], [-6.39, -1.11, 27.98], [-6.33, 1.22, 6.78], [-8.44, -0.0, 8.03], [-8.44, 2.44, 7.91], [-6.33, 1.22, 9.2], [-8.44, 2.44, 10.44], [-8.44, 0.0, 11.68], [-6.33, 1.22, 11.68], [-8.44, 2.44, 12.93], [-6.33, 1.22, 14.19], [-8.44, 0.0, 15.44], [-8.44, 2.44, 15.44], [-6.33, 1.22, 16.69], [-8.44, 2.44, 17.96], [-8.44, 0.0, 19.21], [-6.33, 1.22, 19.21], [-8.44, 2.44, 20.46], [-6.33, 1.22, 21.73], [-8.45, 0.0, 22.96], [-8.44, 2.44, 22.94], [-6.34, 1.22, 24.16], [-8.42, 2.37, 25.4], [-8.45, 0.02, 26.95], [-6.35, 1.2, 26.61], [-8.6, 2.67, 27.82], [-2.11, 1.22, 6.78], [-4.22, -0.0, 8.03], [-4.22, 2.44, 7.91], [-2.11, 1.22, 9.2], [-4.22, 2.44, 10.44], [-4.22, 0.0, 11.68], [-2.11, 1.22, 11.68], [-4.22, 2.44, 12.93], [-2.11, 1.22, 14.19], [-4.22, 0.0, 15.44], [-4.22, 2.44, 15.44], [-2.11, 1.22, 16.69], [-4.22, 2.44, 17.96], [-4.22, 0.0, 19.21], [-2.11, 1.22, 19.21], [-4.22, 2.44, 20.46], [-2.11, 1.22, 21.73], [-4.22, 0.0, 22.98], [-4.22, 2.44, 22.96], [-2.09, 1.22, 24.19], [-4.19, 2.41, 25.43], [-4.2, -0.04, 26.9], [-2.12, 1.21, 26.67], [-4.43, 2.3, 27.89], [-4.22, 4.88, 6.78], [-6.33, 3.66, 8.03], [-6.33, 6.09, 7.91], [-4.22, 4.87, 9.2], [-6.33, 6.09, 10.44], [-6.33, 3.66, 11.68], [-4.22, 4.87, 11.68], [-6.33, 6.09, 12.93], [-4.22, 4.87, 14.19], [-6.33, 3.66, 15.44], [-6.33, 6.09, 15.44], [-4.22, 4.87, 16.69], [-6.33, 6.09, 17.96], [-6.33, 3.66, 19.21], [-4.22, 4.87, 19.21], [-6.33, 6.09, 20.46], [-4.22, 4.87, 21.73], [-6.33, 3.65, 22.95], [-6.33, 6.09, 22.94], [-4.21, 4.85, 24.17], [-6.32, 6.14, 25.42], [-6.35, 3.66, 26.73], [-4.2, 4.9, 26.65], [-6.03, 6.03, 27.98], [-8.44, 4.88, 6.78], [-0.0, -0.0, 8.03], [-8.44, -4.87, 7.91], [-8.44, 4.87, 9.2], [-8.44, -4.87, 10.44], [0.0, 0.0, 11.68], [-8.44, 4.87, 11.68], [-8.44, -4.87, 12.93], [-8.44, 4.87, 14.19], [0.0, 0.0, 15.44], [-8.44, -4.87, 15.44], [-8.44, 4.87, 16.69], [-8.44, -4.87, 17.96], [0.0, 0.0, 19.21], [-8.44, 4.87, 19.21], [-8.44, -4.87, 20.46], [-8.44, 4.87, 21.73], [-8.44, -7.3, 22.95], [-8.44, -4.86, 22.97], [-8.43, 4.88, 24.15], [-8.44, -4.84, 25.46], [-0.04, 0.0, 26.57], [-8.47, 4.87, 26.57], [-8.34, -4.97, 27.94], [-8.44, -2.44, 6.78], [-2.11, 3.66, 8.03], [-2.11, 6.09, 7.91], [-8.44, -2.44, 9.2], [-2.11, 6.09, 10.44], [-2.11, 3.66, 11.68], [-8.44, -2.44, 11.68], [-2.11, 6.09, 12.93], [-8.44, -2.44, 14.19], [-2.11, 3.66, 15.44], [-2.11, 6.09, 15.44], [-8.44, -2.44, 16.69], [-2.11, 6.09, 17.96], [-2.11, 3.66, 19.21], [-8.44, -2.44, 19.21], [-2.11, 6.09, 20.46], [-8.44, -2.44, 21.73], [-2.11, 3.65, 22.96], [-2.11, 6.09, 22.98], [-8.47, -2.43, 24.25], [-2.19, 6.16, 25.46], [-2.12, 3.63, 26.87], [-8.41, -2.51, 26.91], [-2.07, 6.19, 27.94], [-2.11, 8.53, 6.78], [-4.22, 7.31, 8.03], [-2.11, -1.22, 7.91], [-2.11, 8.53, 9.2], [-2.11, -1.22, 10.44], [-4.22, 7.31, 11.68], [-2.11, 8.53, 11.68], [-2.11, -1.22, 12.93], [-2.11, 8.53, 14.19], [-4.22, 7.31, 15.44], [-2.11, -1.22, 15.44], [-2.11, 8.53, 16.69], [-2.11, -1.22, 17.96], [-4.22, 7.31, 19.21], [-2.11, 8.53, 19.21], [-2.11, -1.22, 20.46], [-2.11, 8.53, 21.73], [-4.22, 7.31, 22.98], [-2.1, -1.21, 22.95], [-2.12, 8.55, 24.18], [-2.15, -1.26, 25.48], [-4.2, 7.42, 27.04], [-2.09, 8.55, 26.67], [-2.01, -1.01, 28.22], [-3.93, 1.43, 43.24], [-9.74, 2.78, 43.23], [-3.18, 6.16, 43.62], [-3.98, -0.94, 43.62], [-1.86, -0.14, 42.47], [-8.47, 0.51, 42.47], [-2.95, 8.16, 42.17], [-1.78, 2.78, 42.18], [-1.81, 5.61, 41.69], [-3.63, -2.37, 41.69], [-2.53, 10.1, 40.67], [-7.98, -1.01, 40.67], [-3.93, 0.16, 40.61], [-4.27, 6.26, 40.6], [-1.44, 1.33, 39.62], [-1.56, 7.62, 39.62], [-2.4, 4.24, 39.32], [-4.31, 8.99, 39.31], [-4.13, 1.79, 38.32], [-10.08, 3.04, 38.33], [-3.32, 6.43, 38.31], [-4.24, -0.73, 38.32], [-2.1, 0.06, 37.24], [-8.67, 0.78, 37.23], [-3.05, 8.41, 36.83], [-1.99, 2.92, 36.83], [-1.89, 5.78, 36.42], [-3.75, -2.24, 36.44], [-2.77, 10.38, 35.35], [-8.19, -0.73, 35.35], [-4.08, 0.4, 35.34], [-4.45, 6.45, 35.33], [-1.63, 1.6, 34.34], [-1.77, 7.86, 34.34], [-2.59, 4.51, 34.02], [-2.45, -1.75, 34.02], [-8.61, -1.63, 33.03], [-10.3, 3.46, 32.99], [-3.5, 6.65, 32.99], [-4.51, -0.43, 33.03], [-2.33, 0.39, 31.82], [-8.87, 0.85, 31.89], [-3.13, 8.69, 31.63], [-2.04, 3.24, 31.46], [-2.13, 6.01, 31.02], [-3.75, -1.97, 31.3], [-0.62, -0.25, 30.19], [-8.41, -0.67, 29.95], [-4.4, 0.23, 29.69], [-4.38, 7.06, 29.79], [-2.1, 1.71, 29.03], [-1.98, 8.4, 29.07], [-3.68, 4.6, 28.94], [-4.22, -2.28, 28.67], [-8.15, -2.23, 43.24], [-5.52, 6.44, 43.23], [-7.4, 2.5, 43.62], [-8.2, -4.59, 43.62], [-6.08, -3.8, 42.47], [-4.25, 4.17, 42.47], [-7.17, 4.51, 42.17], [-6.0, -0.88, 42.18], [-6.03, 1.95, 41.69], [-7.85, -6.02, 41.69], [-6.75, 6.45, 40.67], [-3.76, 2.64, 40.67], [-8.15, -3.49, 40.61], [-8.49, 2.6, 40.6], [-5.66, -2.32, 39.62], [-5.79, 3.96, 39.62], [-6.62, 0.59, 39.32], [-8.53, 5.33, 39.31], [-8.35, -1.87, 38.32], [-5.86, 6.7, 38.33], [-7.54, 2.77, 38.31], [-8.46, -4.39, 38.32], [-6.32, -3.6, 37.24], [-4.45, 4.43, 37.23], [-7.27, 4.75, 36.83], [-6.21, -0.73, 36.83], [-6.11, 2.12, 36.42], [-7.98, -5.9, 36.44], [-6.99, 6.73, 35.35], [-3.96, 2.92, 35.35], [-8.3, -3.25, 35.34], [-8.68, 2.8, 35.33], [-5.85, -2.05, 34.34], [-5.99, 4.21, 34.34], [-6.81, 0.86, 34.02], [-6.67, -5.4, 34.02], [-4.2, 2.15, 33.06], [-6.01, 6.9, 33.07], [-7.85, 2.97, 33.09], [-8.61, -4.13, 33.0], [-6.45, -3.41, 32.07], [-4.57, 4.74, 31.75], [-7.38, 4.87, 31.67], [-6.39, -0.78, 31.37], [-6.39, 1.95, 31.46], [-8.05, -5.42, 30.87], [-6.83, 6.87, 30.38], [-4.18, 2.56, 30.47], [-0.96, 4.31, 29.14], [-8.78, 3.0, 30.28], [-6.82, -3.12, 29.4], [-6.17, 3.7, 29.42], [-6.94, 1.15, 28.92], [-8.23, 5.23, 28.86]], "relaxed_positions_A": [[-4.22, -2.44, 6.78], [-6.33, -3.66, 8.03], [-6.33, -1.22, 7.91], [-4.22, -2.44, 9.2], [-6.33, -1.22, 10.44], [-6.33, -3.66, 11.68], [-4.22, -2.44, 11.68], [-6.33, -1.22, 12.93], [-4.22, -2.44, 14.19], [-6.33, -3.66, 15.44], [-6.33, -1.22, 15.44], [-4.22, -2.44, 16.69], [-6.33, -1.22, 17.96], [-6.33, -3.66, 19.21], [-4.22, -2.44, 19.21], [-6.33, -1.22, 20.46], [-4.22, -2.44, 21.73], [-6.33, -3.65, 23.02], [-6.34, -1.21, 22.96], [-4.21, -2.41, 24.09], [-6.27, -1.19, 25.45], [-6.23, -3.67, 26.94], [-4.21, -2.42, 26.43], [-6.36, -1.11, 27.97], [-6.33, 1.22, 6.78], [-8.44, -0.0, 8.03], [-8.44, 2.44, 7.91], [-6.33, 1.22, 9.2], [-8.44, 2.44, 10.44], [-8.44, 0.0, 11.68], [-6.33, 1.22, 11.68], [-8.44, 2.44, 12.93], [-6.33, 1.22, 14.19], [-8.44, 0.0, 15.44], [-8.44, 2.44, 15.44], [-6.33, 1.22, 16.69], [-8.44, 2.44, 17.96], [-8.44, 0.0, 19.21], [-6.33, 1.22, 19.21], [-8.44, 2.44, 20.46], [-6.33, 1.22, 21.73], [-8.45, 0.0, 22.99], [-8.44, 2.44, 22.96], [-6.34, 1.22, 24.18], [-8.4, 2.37, 25.45], [-8.45, 0.03, 26.98], [-6.33, 1.19, 26.64], [-8.64, 2.7, 27.89], [-2.11, 1.22, 6.78], [-4.22, -0.0, 8.03], [-4.22, 2.44, 7.91], [-2.11, 1.22, 9.2], [-4.22, 2.44, 10.44], [-4.22, 0.0, 11.68], [-2.11, 1.22, 11.68], [-4.22, 2.44, 12.93], [-2.11, 1.22, 14.19], [-4.22, 0.0, 15.44], [-4.22, 2.44, 15.44], [-2.11, 1.22, 16.69], [-4.22, 2.44, 17.96], [-4.22, 0.0, 19.21], [-2.11, 1.22, 19.21], [-4.22, 2.44, 20.46], [-2.11, 1.22, 21.73], [-4.21, 0.01, 23.01], [-4.22, 2.44, 22.97], [-2.07, 1.22, 24.22], [-4.18, 2.4, 25.47], [-4.19, -0.05, 26.96], [-2.12, 1.22, 26.72], [-4.41, 2.28, 27.94], [-4.22, 4.88, 6.78], [-6.33, 3.66, 8.03], [-6.33, 6.09, 7.91], [-4.22, 4.87, 9.2], [-6.33, 6.09, 10.44], [-6.33, 3.66, 11.68], [-4.22, 4.87, 11.68], [-6.33, 6.09, 12.93], [-4.22, 4.87, 14.19], [-6.33, 3.66, 15.44], [-6.33, 6.09, 15.44], [-4.22, 4.87, 16.69], [-6.33, 6.09, 17.96], [-6.33, 3.66, 19.21], [-4.22, 4.87, 19.21], [-6.33, 6.09, 20.46], [-4.22, 4.87, 21.73], [-6.33, 3.66, 22.98], [-6.32, 6.09, 22.95], [-4.21, 4.85, 24.2], [-6.32, 6.15, 25.46], [-6.35, 3.65, 26.81], [-4.2, 4.91, 26.7], [-6.03, 6.01, 28.02], [-8.44, 4.88, 6.78], [-0.0, -0.0, 8.03], [-8.44, -4.87, 7.91], [-8.44, 4.87, 9.2], [-8.44, -4.87, 10.44], [0.0, 0.0, 11.68], [-8.44, 4.87, 11.68], [-8.44, -4.87, 12.93], [-8.44, 4.87, 14.19], [0.0, 0.0, 15.44], [-8.44, -4.87, 15.44], [-8.44, 4.87, 16.69], [-8.44, -4.87, 17.96], [0.0, 0.0, 19.21], [-8.44, 4.87, 19.21], [-8.44, -4.87, 20.46], [-8.44, 4.87, 21.73], [-8.44, -7.3, 22.96], [-8.44, -4.87, 22.99], [-8.43, 4.88, 24.19], [-8.42, -4.81, 25.51], [-0.04, 0.01, 26.6], [-8.46, 4.88, 26.63], [-8.36, -4.98, 28.0], [-8.44, -2.44, 6.78], [-2.11, 3.66, 8.03], [-2.11, 6.09, 7.91], [-8.44, -2.44, 9.2], [-2.11, 6.09, 10.44], [-2.11, 3.66, 11.68], [-8.44, -2.44, 11.68], [-2.11, 6.09, 12.93], [-8.44, -2.44, 14.19], [-2.11, 3.66, 15.44], [-2.11, 6.09, 15.44], [-8.44, -2.44, 16.69], [-2.11, 6.09, 17.96], [-2.11, 3.66, 19.21], [-8.44, -2.44, 19.21], [-2.11, 6.09, 20.46], [-8.44, -2.44, 21.73], [-2.11, 3.65, 22.99], [-2.1, 6.09, 23.0], [-8.47, -2.43, 24.27], [-2.19, 6.16, 25.49], [-2.13, 3.62, 26.91], [-8.4, -2.5, 26.94], [-2.08, 6.19, 27.94], [-2.11, 8.53, 6.78], [-4.22, 7.31, 8.03], [-2.11, -1.22, 7.91], [-2.11, 8.53, 9.2], [-2.11, -1.22, 10.44], [-4.22, 7.31, 11.68], [-2.11, 8.53, 11.68], [-2.11, -1.22, 12.93], [-2.11, 8.53, 14.19], [-4.22, 7.31, 15.44], [-2.11, -1.22, 15.44], [-2.11, 8.53, 16.69], [-2.11, -1.22, 17.96], [-4.22, 7.31, 19.21], [-2.11, 8.53, 19.21], [-2.11, -1.22, 20.46], [-2.11, 8.53, 21.73], [-4.21, 7.31, 23.02], [-2.09, -1.21, 22.96], [-2.12, 8.56, 24.22], [-2.16, -1.26, 25.52], [-4.21, 7.42, 27.12], [-2.1, 8.55, 26.74], [-2.0, -1.04, 28.24], [-3.92, 1.41, 43.31], [-9.73, 2.77, 43.3], [-3.17, 6.14, 43.69], [-3.96, -0.95, 43.69], [-1.84, -0.16, 42.54], [-8.46, 0.49, 42.54], [-2.94, 8.14, 42.25], [-1.77, 2.76, 42.25], [-1.8, 5.59, 41.77], [-3.62, -2.39, 41.76], [-2.52, 10.08, 40.74], [-7.97, -1.03, 40.74], [-3.92, 0.14, 40.68], [-4.26, 6.24, 40.67], [-1.43, 1.31, 39.69], [-1.55, 7.6, 39.69], [-2.39, 4.22, 39.39], [-4.3, 8.97, 39.39], [-4.12, 1.77, 38.4], [-10.07, 3.02, 38.41], [-3.31, 6.41, 38.38], [-4.23, -0.75, 38.39], [-2.09, 0.04, 37.31], [-8.66, 0.76, 37.3], [-3.04, 8.39, 36.9], [-1.98, 2.9, 36.91], [-1.88, 5.76, 36.5], [-3.74, -2.26, 36.51], [-2.76, 10.36, 35.43], [-8.17, -0.75, 35.42], [-4.06, 0.38, 35.41], [-4.44, 6.43, 35.4], [-1.62, 1.58, 34.42], [-1.76, 7.84, 34.41], [-2.58, 4.49, 34.1], [-2.44, -1.77, 34.1], [-8.64, -1.63, 33.13], [-10.3, 3.47, 33.06], [-3.5, 6.62, 33.05], [-4.5, -0.45, 33.1], [-2.33, 0.39, 31.88], [-8.88, 0.86, 31.95], [-3.13, 8.68, 31.74], [-2.06, 3.2, 31.53], [-2.09, 5.97, 31.12], [-3.75, -1.97, 31.37], [-0.64, -0.3, 30.26], [-8.4, -0.69, 29.99], [-4.45, 0.23, 29.8], [-4.42, 6.99, 29.95], [-2.09, 1.65, 29.11], [-1.95, 8.33, 29.18], [-3.68, 4.59, 28.99], [-4.23, -2.3, 28.7], [-8.14, -2.25, 43.31], [-5.51, 6.42, 43.3], [-7.39, 2.48, 43.69], [-8.19, -4.61, 43.69], [-6.07, -3.82, 42.54], [-4.24, 4.15, 42.54], [-7.16, 4.49, 42.25], [-5.99, -0.9, 42.25], [-6.02, 1.93, 41.77], [-7.84, -6.04, 41.76], [-6.74, 6.43, 40.74], [-3.75, 2.63, 40.74], [-8.14, -3.51, 40.68], [-8.48, 2.58, 40.67], [-5.65, -2.34, 39.69], [-5.77, 3.94, 39.69], [-6.61, 0.57, 39.39], [-8.52, 5.31, 39.39], [-8.34, -1.89, 38.4], [-5.85, 6.68, 38.41], [-7.53, 2.76, 38.38], [-8.45, -4.41, 38.39], [-6.31, -3.61, 37.31], [-4.44, 4.41, 37.3], [-7.26, 4.73, 36.9], [-6.2, -0.75, 36.91], [-6.1, 2.11, 36.5], [-7.96, -5.92, 36.51], [-6.98, 6.71, 35.43], [-3.95, 2.9, 35.42], [-8.29, -3.27, 35.41], [-8.66, 2.78, 35.4], [-5.84, -2.07, 34.42], [-5.98, 4.19, 34.41], [-6.8, 0.84, 34.1], [-6.66, -5.42, 34.1], [-4.21, 2.1, 33.12], [-5.99, 6.92, 33.16], [-7.84, 2.97, 33.15], [-8.64, -4.11, 33.07], [-6.45, -3.43, 32.13], [-4.6, 4.69, 31.87], [-7.39, 4.9, 31.74], [-6.43, -0.77, 31.53], [-6.39, 1.95, 31.5], [-8.05, -5.46, 30.98], [-6.86, 6.91, 30.41], [-4.19, 2.58, 30.49], [-0.99, 4.32, 29.17], [-8.79, 3.01, 30.35], [-6.87, -3.03, 29.48], [-6.18, 3.73, 29.47], [-6.97, 1.15, 28.95], [-8.25, 5.29, 28.95]], "largest_force_eV_per_A": 0.033}, "notes_on_the_results": {"warnings": ["The joined cell has rearranged, moving an atom of Pd in Pd₇Se₂ by 1.7 Å, and another search could end elsewhere.", "Alone, the slab of Pd₇Se₂ has rearranged, moving an atom of Se by 1.4 Å. Its bare levels are that slab's, and the work is measured against it."]}, "run_times": ["structure search with the learned potential PET-MAD and D3 (276 atoms): 1,427 s on 16 vCPUs (AMD EPYC).", "r²SCAN+rVV10 potentials and edges of a bulk crystal in our DFT code (8 atoms): 4 s on 16 vCPUs (AMD EPYC).", "HSE06 band edges of a bulk crystal in our DFT code (8 atoms): 5 s on 16 vCPUs (AMD EPYC).", "r²SCAN+rVV10 relaxation of a slab in our DFT code, 7 runs (108 to 276 atoms): 74 to 1,337 s each on 16 vCPUs (AMD EPYC, Intel Xeon).", "r²SCAN+rVV10 single point of a slab in our DFT code, 3 runs (276 atoms): 464 to 1,476 s each on 60 vCPUs (AMD EPYC, Intel Xeon).", "r²SCAN+rVV10 single point of a slab in our DFT code, 4 runs (108 to 168 atoms): 122 to 357 s each on 16 vCPUs (AMD EPYC)."]}